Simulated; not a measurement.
{"material": "Mo3Si", "structure_type": "A15", "space_group": "Pm-3n (223)", "method": "Plane-wave PAW DFT, on a perfect, fully ordered crystal. r²SCAN, PBEsol and RPBE each relaxed it at 0 K within its space group, and searched its primitive cell for a lower electronic or magnetic state. Each keeps its own lattice. The main method is r²SCAN, whose lattice and moments any further method takes, with no such search. Spin–orbit coupling is left out unless it's named. The values are thermal means at 295 K over the interpolated bands' Fermi surface, of both spins. ρλ is the resistivity times the mean free path if every state has the same path, and at equal specularity and reflection a lower one usually means that walls and grain boundaries cost less. Its mean is that of the mean conductivity. The ballistic conductance is per area of the named plane. Sheets are counted in the double-zone scheme where the space group sticks bands together. A separate HSE06 run did search for a lower state, and the doubts give its result. These values have no lab check of their own.", "conventional_cell_by_method": {"r²SCAN": {"a_A": 4.8839}, "PBEsol": {"a_A": 4.8609}, "RPBE": {"a_A": 4.9274}}, "primitive_cell_in_r²SCAN": {"vectors_A": [[4.8839, 0.0, 0.0], [0.0, 4.8839, 0.0], [0.0, 0.0, 4.8839]], "fractional_sites": [["Si", 0.5, 0.5, 0.5], ["Si", 0.0, 0.0, 0.0], ["Mo", 0.0, 0.5, 0.25], ["Mo", 0.0, 0.5, 0.75], ["Mo", 0.5, 0.75, 0.0], ["Mo", 0.5, 0.25, 0.0], ["Mo", 0.75, 0.0, 0.5], ["Mo", 0.25, 0.0, 0.5]]}, "by_method": {"r²SCAN": {"rho_lambda_1e-16_ohm_m2": 9.61, "ballistic_conductance_1e15_S_m2": {"(001)": 0.804, "(110)": 0.767, "(111)": 0.766, "mean over all planes": 0.781}, "area_of_both_spins_per_A2": 31.8, "mean_speed_1e5_m_s": 6.72, "states_per_eV_and_atom": 0.438}, "PBEsol": {"rho_lambda_1e-16_ohm_m2": 9.61, "ballistic_conductance_1e15_S_m2": {"(001)": 0.8, "(110)": 0.767, "(111)": 0.767, "mean over all planes": 0.781}, "area_of_both_spins_per_A2": 31.8, "mean_speed_1e5_m_s": 6.52, "states_per_eV_and_atom": 0.444}, "RPBE": {"rho_lambda_1e-16_ohm_m2": 9.81, "ballistic_conductance_1e15_S_m2": {"(001)": 0.785, "(110)": 0.751, "(111)": 0.75, "mean over all planes": 0.764}, "area_of_both_spins_per_A2": 31.2, "mean_speed_1e5_m_s": 6.22, "states_per_eV_and_atom": 0.475}, "r²SCAN with spin–orbit coupling": {"rho_lambda_1e-16_ohm_m2": 9.71, "ballistic_conductance_1e15_S_m2": {"(001)": 0.799, "(110)": 0.758, "(111)": 0.756, "mean over all planes": 0.772}, "area_of_both_spins_per_A2": 31.5, "mean_speed_1e5_m_s": 6.67, "states_per_eV_and_atom": 0.437}, "LAK": {"rho_lambda_1e-16_ohm_m2": 9.52, "ballistic_conductance_1e15_S_m2": {"(001)": 0.817, "(110)": 0.773, "(111)": 0.771, "mean over all planes": 0.788}, "area_of_both_spins_per_A2": 32.1, "mean_speed_1e5_m_s": 6.81, "states_per_eV_and_atom": 0.436}, "TASK": {"rho_lambda_1e-16_ohm_m2": 9.59, "ballistic_conductance_1e15_S_m2": {"(001)": 0.805, "(110)": 0.768, "(111)": 0.767, "mean over all planes": 0.782}, "area_of_both_spins_per_A2": 31.9, "mean_speed_1e5_m_s": 7.08, "states_per_eV_and_atom": 0.416}, "HSE06": {"rho_lambda_1e-16_ohm_m2": 9.63, "ballistic_conductance_1e15_S_m2": {"(001)": 0.808, "(110)": 0.765, "(111)": 0.764, "mean over all planes": 0.779}, "area_of_both_spins_per_A2": 31.8, "mean_speed_1e5_m_s": 7.65, "states_per_eV_and_atom": 0.387}}, "mean_rho_lambda": {"range_across_methods_as_percent_of_their_mean": 3.0, "over_copper's_in_the_same_functional": {"r²SCAN": 1.46, "PBEsol": 1.47, "RPBE": 1.42, "r²SCAN with spin–orbit coupling": 1.47, "LAK": 1.44, "TASK": 1.46, "HSE06": 1.46}}, "sheets_in_r²SCAN_at_0_K_with_at_least_1_percent_of_the_area": [{"copies": 1, "form": "open", "percent_of_the_area": 27.0, "mean_speed_1e5_m_s": 6.47}, {"copies": 1, "form": "open", "percent_of_the_area": 26.0, "mean_speed_1e5_m_s": 6.99}, {"copies": 1, "form": "open", "percent_of_the_area": 25.0, "mean_speed_1e5_m_s": 6.59}, {"copies": 1, "form": "closed, around holes", "percent_of_the_area": 13.0, "mean_speed_1e5_m_s": 7.09}, {"copies": 3, "form": "closed, around holes", "percent_of_the_area": 6.0, "mean_speed_1e5_m_s": 7.51}, {"copies": 3, "form": "closed, around electrons", "percent_of_the_area": 3.3, "mean_speed_1e5_m_s": 4.27}], "percent_of_the_projected_states_within_0.1_eV_of_the_Fermi_level_in_r²SCAN": {"Si p": 6, "Si d": 1, "Mo s": 2, "Mo p": 3, "Mo d": 88}, "notes_on_the_results": {"doubts": ["In HSE06 the program warned of a possible lower state, with a gap or unpaired spins, though true metals can get that warning too. A search of the primitive cell found none."]}, "run_times": ["r²SCAN relaxation of the crystal, with a search for lower electronic states, in the DFT code (8 atoms): 31 s on 16 vCPUs (AMD EPYC).", "PBEsol relaxation of the crystal, with a search for lower electronic states, in the DFT code (8 atoms): 26 s on 32 vCPUs (AMD EPYC).", "RPBE relaxation of the crystal, with a search for lower electronic states, in the DFT code (8 atoms): 28 s on 32 vCPUs (AMD EPYC).", "r²SCAN Fermi surface, in the DFT code (8 atoms): 15 s on 16 vCPUs (AMD EPYC).", "PBEsol Fermi surface, in the DFT code (8 atoms): 9 s on 16 vCPUs (AMD EPYC).", "RPBE Fermi surface, in the DFT code (8 atoms): 10 s on 16 vCPUs (AMD EPYC).", "r²SCAN with spin–orbit coupling Fermi surface, in the DFT code (8 atoms): 21 s on 16 vCPUs (AMD EPYC).", "LAK Fermi surface, in the DFT code (8 atoms): 13 s on 16 vCPUs (AMD EPYC).", "TASK Fermi surface, in the DFT code (8 atoms): 12 s on 16 vCPUs (AMD EPYC).", "HSE06 Fermi surface, in the DFT code (8 atoms): 22 s on 16 vCPUs (AMD EPYC).", "HSE06 Fermi surface after a search for lower electronic states, in the DFT code (8 atoms): 222 s on 16 vCPUs (AMD EPYC)."]}